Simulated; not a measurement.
{"reaction": "Si(CH3)3(N(CH3)2) + Si(OH)3(Si(OH)3) → Si(CH3)3(Si(OH)3) + Si(OH)3(N(CH3)2)", "site": "Si(OH)3(Si(OH)3) stands for an oxygen vacancy, which is an Si–Si bond. The surface is silica.", "what": "Exchange. It breaks Si–N and Si–Si, and makes Si–Si and Si–N.", "about": "In area-selective deposition, unwanted growth often starts at a few sites or flaws of the surface that should stay bare. This is one first reaction at such a site, of a precursor, a fragment of one, an inhibitor, a co-reactant or a by-product. The second reactant is a small molecule that stands for one site of a surface, and its other groups only cap the bonds that would go on into the solid. It's free in the gas, so it lacks the solid's stiffness, crowding and neighbouring sites, and a cap that bends round and binds can set a value or a trend. Each molecule is taken as a monomer, though some dimerise, as many of Al's do. The entropies and rates are those of two free molecules, so they don't give a chance of sticking to a surface. The reaction was listed by rule, so the same pair may react faster in another way, and its molecules may never have been made. A complex may be held by a cap, and needn't be the lowest. Formulas show which atoms were joined at the start, and no multiple bonds.", "method": {"program": "PySCF 2.15.1, in Gaussian basis sets with density fitting. Elements beyond Kr have scalar-relativistic core potentials, and lighter ones no relativity.", "search": "The learned potential OrbMol-v2 searched each molecule's shapes, conformers and spins. It sought the path from random guesses with the bonds half made, and by drawing the free molecules together, and followed each saddle down on both sides. Isomers of one complex are taken to interconvert freely.", "structures": "The lowest few forms of each molecule and the lowest path's saddles were relaxed in ωB97X-D3(BJ), in def2-TZVP with def2-SVP on C and H. So were that path's intermediates, and the reactants' complex and the deepest one where the potential binds them by over 34 kJ/mol, in one whole spin. That functional also gave the harmonic vibrations (by finite differences), the dipoles, the Mayer bond orders and the Hirshfeld charges, whose free atoms are spherical, spin-restricted Hartree–Fock ones.", "energies": "Single points on those structures in def2-TZVPD, with no counterpoise correction. ωB97M-V is the main method, and each molecule has the spin that is lowest in it. Open shells are unrestricted, and so is a singlet saddle, pair's complex or molecule with a partly filled d shell, where ωB97X-D3(BJ) finds that lower. Those states were tested for stability only in that functional, from which the others start. The d⁰ molecules of Cr, Ru and Os were tested too, unless a doubt says otherwise, but are taken as open shells only where all four functionals prefer that by 8 kJ/mol or more, since exact exchange favours it. Other singlet molecules are restricted and untested. r²SCAN has no exact exchange, and usually puts barriers too low. Spin–orbit coupling is left out, but for the levels of free O, OH and halogen atoms, which are from separate first-order PBE0 runs in our DFT code.", "CCSD(T)": "On restricted Hartree–Fock orbitals with a frozen core, in def2-TZVPP, plus MP2's change on going to def2-QZVPP. It isn't extrapolated to a complete basis. Transition metals' outer s and p shells, and the d shells of Ga to Br and In to I, are correlated in these valence bases with no counterpoise correction, which overbinds their saddles and complexes (by up to 26 kJ/mol, or 39%, in a few tests in MP2).", "thermal_terms": "Ideal gases at 1 bar, of rigid rotors with unscaled harmonic vibrations, each in one conformer. The entropy of modes under about 100 cm⁻¹ is damped by Grimme's formula. All the methods share these terms.", "rates": "Transition-state theory from the free reactants over each saddle, with Eckart's tunnelling. That is in series with their meeting, as hard spheres 5 Å across, and with the products' parting, by detailed balance with such a meeting (or for a single product, with its falling apart at kT/h). They're forward rates, in the limit of high pressure, with any complex in a steady state. An error of 10 kJ/mol changes one eightfold at 300 °C. The shared entropies' error can be tenfold too, and isn't in the spread."}, "known_errors": ["Against measurements on small molecules, ωB97M-V missed three of our five marks. Its reaction enthalpies are off by 7 kJ/mol on average (8%) in 27 cases with no transition metal, which passed, and by 20 (24%) in 14 with one, which missed. Its 16 rates of abstraction are off threefold on average, which passed. Its 12 other rates are off twentyfold, and their changes between like cases by 106%, which missed. The worst are its only two of transition metals: Ti(NMe2)4 with NH3 is ten million times too slow, for no known reason, and Fe(CO)4 with H2, which changes spin, 20,000 times too fast. Its 20 activation energies are off by 7 kJ/mol (42%), which missed. In that order CCSD(T), which lacks that Ti case, is off by 6%, 16%, elevenfold, eightfold and 21%. Four more cases have no calculated rate. Nearly all the rates are of silanes and germanes, and none is of Mo, W, Ru, Rh or Ir, nor of an exchange between centres, a silylation, an addition to an oxo or a transfer of O.", "In 47 random cases with a rate, most of them small, a separate search from other random starts gave one over ten times higher in 1 (2%), by 300,000 times, and over ten times lower in 2.", "DFT refines only the potential's lowest saddle for a stage, unless that fails. ", "No site's model was checked against a measurement on a surface. So a small difference between two sites may be chance."], "molecules": {"Si(CH3)3(N(CH3)2)": {"spin": "singlet", "reacting_bonds": ["Si–N 1.74 Å, order 1.07"], "charges_e": ["Si +0.41"], "dipole_D": 0.31, "symmetry_number": 1}, "Si(OH)3(Si(OH)3)": {"spin": "singlet", "reacting_bonds": ["Si–Si 2.32 Å, order 0.88"], "charges_e": ["Si +0.42"], "dipole_D": 0.12, "symmetry_number": 2}, "Si(CH3)3(Si(OH)3)": {"spin": "singlet", "reacting_bonds": ["Si–Si 2.32 Å, order 0.89"], "charges_e": ["Si +0.29"], "dipole_D": 1.28, "symmetry_number": 1}, "Si(OH)3(N(CH3)2)": {"spin": "singlet", "reacting_bonds": ["Si–N 1.70 Å, order 1.18"], "charges_e": ["Si +0.54"], "dipole_D": 0.92, "symmetry_number": 1}}, "reaction_enthalpy_at_298_K_kJ_mol": {"ωB97M-V": -17.1, "PW6B95-D3(BJ)": -18.7, "PBE0-D3(BJ)": -19.5, "r²SCAN-D4": -18.2, "CCSD(T)": -18.5, "range": "2.4 kJ/mol, 13% of their mean size", "signs": "agree"}, "of_which_zero_point_kJ_mol": 0.1, "reaction_entropy_at_298_K_J_mol_K": 19.8, "ωB97M-V_reaction_free_energy_at_1_bar_kJ_mol": {"100 °C": -24.3, "200 °C": -26.0, "300 °C": -27.7, "400 °C": -29.4}, "paths": [{"whole_spin": "singlet", "tries": 248, "path": "The lowest found. A lower one may exist.", "stages": [{"saddle_between": "the reactants' complex and the products' complex, by descents in DFT", "imaginary_mode_cm-1": "25i", "enthalpy_over_the_free_reactants_at_298_K_kJ_mol": {"ωB97M-V": 94.0, "PW6B95-D3(BJ)": 98.5, "PBE0-D3(BJ)": 101.4, "r²SCAN-D4": 104.8, "range": "10.8 kJ/mol, 11% of their mean size", "signs": "agree"}, "of_which_zero_point_kJ_mol": 15.8, "entropy_at_298_K_J_mol_K": -247.9, "parting": ["Si–N 1.90 Å, order 0.71", "Si–Si 3.13 Å, order 0.23"], "forming": ["Si–Si 2.92 Å, order 0.47", "Si–N 1.85 Å, order 0.78"], "charge_on_the_first_reactants_atoms_e": 0.25, "structure_Å": "C 0.00 0.00 0.00; H 0.93 0.11 0.57; H -0.29 -1.06 -0.02; H -0.79 0.59 0.47; N 0.22 0.48 -1.40; C -1.01 0.19 -2.21; H -1.88 0.64 -1.72; H -0.88 0.62 -3.21; H -1.15 -0.89 -2.30; Si 0.49 2.35 -1.36; C -1.23 2.93 -0.76; H -1.12 4.02 -0.64; H -2.05 2.79 -1.49; H -1.56 2.55 0.22; C 1.51 2.88 0.13; H 2.21 2.10 0.45; H 2.10 3.76 -0.15; H 0.86 3.15 0.99; C 0.47 3.12 -3.08; H -0.52 3.52 -3.33; H 1.20 3.94 -3.11; H 0.77 2.40 -3.85; O 3.64 3.73 -2.12; H 4.34 4.07 -2.69; Si 3.25 2.10 -2.29; O 3.60 1.71 -3.92; H 4.52 1.51 -4.10; O 4.59 1.31 -1.54; H 5.03 1.83 -0.86; Si 1.59 -0.54 -2.11; O 0.82 -2.00 -2.00; H 1.42 -2.76 -1.94; O 1.74 -0.26 -3.69; H 2.40 0.42 -3.97; O 2.85 -0.72 -1.12; H 3.59 -0.07 -1.14"}], "lowest_complexes_found": [{"what": "the products' complex", "enthalpy_over_the_free_reactants_at_298_K_kJ_mol": {"ωB97M-V": -72.3, "PW6B95-D3(BJ)": -67.5, "PBE0-D3(BJ)": -77.3, "r²SCAN-D4": -76.9, "range": "9.8 kJ/mol, 13% of their mean size", "signs": "agree"}, "entropy_at_298_K_J_mol_K": -192.6, "parting": ["Si–N 5.08 Å, order 0.00", "Si–Si 4.14 Å, order 0.00"], "forming": ["Si–Si 2.32 Å, order 0.90", "Si–N 1.72 Å, order 1.05"], "charge_on_the_first_reactants_atoms_e": 0.02}, {"what": "the reactants' complex", "enthalpy_over_the_free_reactants_at_298_K_kJ_mol": {"ωB97M-V": -46.2, "PW6B95-D3(BJ)": -42.9, "PBE0-D3(BJ)": -50.0, "r²SCAN-D4": -50.0, "range": "7.1 kJ/mol, 15% of their mean size", "signs": "agree"}, "entropy_at_298_K_J_mol_K": -186.5, "parting": ["Si–N 1.76 Å, order 0.94", "Si–Si 2.32 Å, order 0.88"], "forming": ["Si–Si 5.42 Å, order 0.00", "Si–N 3.68 Å, order 0.00"], "charge_on_the_first_reactants_atoms_e": 0.13}]}], "rates": {"°C": [100, 200, 300, 400], "log10_rate_constant_cm3_per_molecule_and_s": {"ωB97M-V": [-32.5, -29.5, -27.6, -26.1], "PW6B95-D3(BJ)": [-33.1, -30.0, -28.0, -26.5], "PBE0-D3(BJ)": [-33.5, -30.3, -28.2, -26.7], "r²SCAN-D4": [-34.0, -30.7, -28.5, -27.0], "range": [1.5, 1.2, 0.9, 0.9]}, "ωB97M-V_log10_chance_per_collision": [-22.9, -20.0, -18.1, -16.7], "ωB97M-V_limited_at_300_°C_by": "a saddle", "ωB97M-V_tunnelling_factor_at_the_highest_saddle": [1.0, 1.0, 1.0, 1.0]}, "doubts": ["Some of these results are doubtful; see the notes after them."], "notes_on_the_results": {"doubts": ["On the potential the singlet saddle's descent towards the products stops in a strained form, about 103 kJ/mol over them. The way between the two wasn't sought, so the barrier may be higher."]}, "run_times": ["search over shapes, conformers and spins, with the learned potential OrbMol-v2, 4 runs (14 to 22 atoms): 55 to 74 s each on 4 vCPUs (AMD EPYC).", "ωB97X-D3(BJ) relaxations and vibrations, and single points in four functionals, in PySCF, 4 runs (14 to 22 atoms): 511 to 1,264 s each on 8 vCPUs (AMD EPYC, Intel Xeon).", "search for a reaction's path, with the learned potential OrbMol-v2, 2 runs (36 atoms): 2,774 to 3,657 s each on 16 vCPUs (AMD EPYC).", "ωB97X-D3(BJ) saddle search and vibrations, and single points in four functionals, in PySCF (36 atoms): 14,356 s on 32 vCPUs (AMD EPYC).", "ωB97X-D3(BJ) relaxation of a complex, its vibrations, and single points in four functionals, in PySCF, 2 runs (36 atoms): 4,747 to 5,059 s each on 32 vCPUs (AMD EPYC).", "CCSD(T) in a triple-zeta basis, and MP2 in that and a quadruple-zeta one, in PySCF, 2 runs (20 to 22 atoms): 2,165 to 3,323 s each on 32 vCPUs (AMD EPYC).", "CCSD(T) in a triple-zeta basis, and MP2 in that and a quadruple-zeta one, in PySCF, 2 runs (14 to 16 atoms): 1,279 to 1,543 s each on 16 vCPUs (AMD EPYC)."]}